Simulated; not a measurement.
{"series": "Ordered monolayers: R = biphenyl-4-yl; α-cristobalite SiO₂(101) with 4.9 single silanols per nm²; 2.45 molecules per nm²", "what_changes": "the head", "about": "These values are gathered from the members' own records, and the series may have further members that aren't given here. A pair of members is compared in the methods that have both. The methods disagree on it if two put it in opposite orders, each by more than any stated margin, and it's otherwise too close to tell if one is within that margin. Signs are counted likewise. A percentage is null where the mean size is within the margin. Agreement between methods doesn't show that they're right.", "quantities": [{"quantity": "the energy of the equation, per molecule, in eV", "methods_and_checks": ["Plane-wave PAW DFT in VASP 6.6.1, at 0 K with no vibrations. rev-vdW-DF2 relaxed the structures, and r²SCAN+rVV10, optB88-vdW and BEEF-vdW are single points on those. These calculations missed our marks against measured monolayers, as their changes of work function are off by 69 to 87%, mostly too negative, and their energies are unchecked. A second, harder search of 55 random layers found a packing over 0.1 eV lower for 3 of them, by up to 0.3 eV (16%). It moved their changes of work function, which depend strongly on the packing, by about 0.14 eV (12%) on average, and by up to 1.6 eV."], "members": [{"member": "O–H* + R–Si(OH)₃ → O–Si(OH)₂R* + H₂O", "rev-vdW-DF2": -1.38, "r²SCAN+rVV10": -1.44, "optB88-vdW": -1.73, "BEEF-vdW": -1.13}, {"member": "O–H* + R–SiMe₂(NMe₂) → O–SiMe₂R* + HNMe₂", "rev-vdW-DF2": -1.29, "r²SCAN+rVV10": -1.4, "optB88-vdW": -1.68, "BEEF-vdW": -1.2}], "agreement": {"margin": 0.1, "all methods": {"on_each_member's_sign": {"agree": 2, "disagree": 0}, "on_each_pair's_order": {"agree": 0, "disagree": 0, "too_close_to_tell": 1}}, "r²SCAN+rVV10 against rev-vdW-DF2": {"on_each_member's_sign": {"agree": 2, "disagree": 0}, "on_each_pair's_order": {"agree": 0, "disagree": 0, "too_close_to_tell": 1}, "mean_difference": -0.085, "mean_absolute_difference_as_percent_of_the_mean_size": 6.4, "mean_absolute_difference_in_changes_between_members_as_percent_of_their_mean_size": null}, "optB88-vdW against rev-vdW-DF2": {"on_each_member's_sign": {"agree": 2, "disagree": 0}, "on_each_pair's_order": {"agree": 0, "disagree": 0, "too_close_to_tell": 1}, "mean_difference": -0.37, "mean_absolute_difference_as_percent_of_the_mean_size": 27.7, "mean_absolute_difference_in_changes_between_members_as_percent_of_their_mean_size": null}, "BEEF-vdW against rev-vdW-DF2": {"on_each_member's_sign": {"agree": 2, "disagree": 0}, "on_each_pair's_order": {"agree": 0, "disagree": 0, "too_close_to_tell": 1}, "mean_difference": 0.17, "mean_absolute_difference_as_percent_of_the_mean_size": 12.7, "mean_absolute_difference_in_changes_between_members_as_percent_of_their_mean_size": null}}}, {"quantity": "the change of work function, in eV", "methods_and_checks": ["Plane-wave PAW DFT in VASP 6.6.1, at 0 K with no vibrations. rev-vdW-DF2 relaxed the structures, and r²SCAN+rVV10, optB88-vdW and BEEF-vdW are single points on those. These calculations missed our marks against measured monolayers, as their changes of work function are off by 69 to 87%, mostly too negative, and their energies are unchecked. A second, harder search of 55 random layers found a packing over 0.1 eV lower for 3 of them, by up to 0.3 eV (16%). It moved their changes of work function, which depend strongly on the packing, by about 0.14 eV (12%) on average, and by up to 1.6 eV."], "members": [{"member": "O–H* + R–Si(OH)₃ → O–Si(OH)₂R* + H₂O", "rev-vdW-DF2": -1.84, "r²SCAN+rVV10": -1.85, "optB88-vdW": -1.84, "BEEF-vdW": -1.81}, {"member": "O–H* + R–SiMe₂(NMe₂) → O–SiMe₂R* + HNMe₂", "rev-vdW-DF2": -0.69, "r²SCAN+rVV10": -0.68, "optB88-vdW": -0.69, "BEEF-vdW": -0.68}], "agreement": {"margin": 0.3, "all methods": {"on_each_member's_sign": {"agree": 2, "disagree": 0}, "on_each_pair's_order": {"agree": 1, "disagree": 0}}, "r²SCAN+rVV10 against rev-vdW-DF2": {"on_each_member's_sign": {"agree": 2, "disagree": 0}, "on_each_pair's_order": {"agree": 1, "disagree": 0}, "mean_difference": 0.0, "mean_absolute_difference_as_percent_of_the_mean_size": 0.8, "mean_absolute_difference_in_changes_between_members_as_percent_of_their_mean_size": 1.7}, "optB88-vdW against rev-vdW-DF2": {"on_each_member's_sign": {"agree": 2, "disagree": 0}, "on_each_pair's_order": {"agree": 1, "disagree": 0}, "mean_difference": 0.0, "mean_absolute_difference_as_percent_of_the_mean_size": 0.0, "mean_absolute_difference_in_changes_between_members_as_percent_of_their_mean_size": 0.0}, "BEEF-vdW against rev-vdW-DF2": {"on_each_member's_sign": {"agree": 2, "disagree": 0}, "on_each_pair's_order": {"agree": 1, "disagree": 0}, "mean_difference": 0.02, "mean_absolute_difference_as_percent_of_the_mean_size": 1.6, "mean_absolute_difference_in_changes_between_members_as_percent_of_their_mean_size": 1.7}}}]}